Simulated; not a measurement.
{"formula": "Lu5Y11O24", "space_group": "P1", "property": "Raman spectrum", "method": {"name": "harmonic modes at Γ, from force constants, Born charges and Raman tensors by perturbation theory in r²SCAN, with Placzek's formula for a powder's areas at 532 nm and 300 K, off resonance", "program": "The DFT code, with our own scripts for the modes, their symmetries and their areas", "known_error": "In our tests on 40 insulators, half of 110 measured Raman lines were met within 1.4%, and nine in ten within 7%; the line of largest area was the one that is measured strongest in 8 of 10 crystals (whose spectra we took from memory), and no efficiency was set against a measured one."}, "notes": ["Strongest means of largest area. Widths aren't calculated, and a narrow line may stand taller.", "Only a few kinds of bond are examined in naming a mode's motion, so it may also stretch others.", "Stability away from Γ wasn't calculated.", "The remaining notes are on the crystal's structure and ground state.", "The gap in r²SCAN is typically 20 to 30% too narrow, by our tests."], "caution": "Some of these results are doubtful; see the notes after them.", "structure": {"cell": {"a": 9.115, "b": 9.115, "c": 9.115, "alpha": 109.45, "beta": 109.45, "gamma": 109.4}, "sites": [["Lu", "1a", 0, 0, 0], ["Lu", "1a", 0.0328, 0.2825, 0.8169], ["Lu", "1a", 0.2815, 0.8155, 0.0325], ["Lu", "1a", 0.4669, 0.7828, 0.7516], ["Lu", "1a", 0.5298, 0.2812, 0.3147], ["Y", "1a", 0.2167, 0.2501, 0.5328], ["Y", "1a", 0.2493, 0.5306, 0.283], ["Y", "1a", 0.2503, 0.0333, 0.7861], ["Y", "1a", 0.4978, 0.5647, 0.0641], ["Y", "1a", 0.4998, 0.0636, 0.5643], ["Y", "1a", 0.717, 0.7511, 0.5342], ["Y", "1a", 0.7473, 0.0324, 0.2807], ["Y", "1a", 0.7506, 0.5329, 0.7824], ["Y", "1a", 0.782, 0.3127, 0.0326], ["Y", "1a", 0.9677, 0.7827, 0.2491], ["Y", "1a", 0.9994, 0.5007, 0.5035], ["O", "1a", 0.0117, 0.2587, 0.0535], ["O", "1a", 0.0208, 0.5737, 0.2941], ["O", "1a", 0.0229, 0.763, 0.0204], ["O", "1a", 0.2082, 0.7625, 0.7557], ["O", "1a", 0.2177, 0.9899, 0.513], ["O", "1a", 0.2339, 0.5641, 0.0402], ["O", "1a", 0.2641, 0.5053, 0.5282], ["O", "1a", 0.2806, 0.0761, 0.058], ["O", "1a", 0.2895, 0.3028, 0.8152], ["O", "1a", 0.477, 0.486, 0.2706], ["O", "1a", 0.4789, 0.3035, 0.5402], ["O", "1a", 0.4873, 0.8014, 0.512], ["O", "1a", 0.5052, 0.0184, 0.3097], ["O", "1a", 0.5179, 0.7932, 0.0088], ["O", "1a", 0.5205, 0.0599, 0.8253], ["O", "1a", 0.7062, 0.52, 0.0094], ["O", "1a", 0.7186, 0.7767, 0.7992], ["O", "1a", 0.7342, 0.262, 0.2416], ["O", "1a", 0.7602, 0.8047, 0.3249], ["O", "1a", 0.7842, 0.2921, 0.7715], ["O", "1a", 0.7892, 0.5424, 0.5531], ["O", "1a", 0.9763, 0.27, 0.5562], ["O", "1a", 0.9788, 0.0036, 0.7436], ["O", "1a", 0.9885, 0.0451, 0.2478]], "relaxed_in": "r²SCAN", "starting_structure": "a guess, made by putting other elements into another crystal's structure, and relaxing or resizing it with learned potentials"}, "values": {"lines_allowed_by_symmetry": 117, "strongest_line_cm-1": 376, "strongest_line_percent_of_area": 21, "strongest_line_efficiency_1e-9_per_cm_per_sr": 40, "total_efficiency_1e-9_per_cm_per_sr": 190, "lines": [{"frequency_cm-1": 102, "symmetry": "A", "area_percent_of_strongest": "<1", "kinetic_energy_and_motion": "Lu 49%, Y 45%"}, {"frequency_cm-1": 102, "symmetry": "A", "area_percent_of_strongest": "<1", "kinetic_energy_and_motion": "Lu 65%, Y 29%"}, {"frequency_cm-1": 104, "symmetry": "A", "area_percent_of_strongest": 3, "kinetic_energy_and_motion": "Lu 80%, Y 15%"}, {"frequency_cm-1": 105, "symmetry": "A", "area_percent_of_strongest": 2, "kinetic_energy_and_motion": "Lu 74%, Y 20%"}, {"frequency_cm-1": 107, "symmetry": "A", "area_percent_of_strongest": 2, "kinetic_energy_and_motion": "Lu 67%, Y 27%"}, {"frequency_cm-1": 109, "symmetry": "A", "area_percent_of_strongest": "<1", "kinetic_energy_and_motion": "Lu 60%, Y 34%"}, {"frequency_cm-1": 110, "symmetry": "A", "area_percent_of_strongest": "<1", "kinetic_energy_and_motion": "Lu 57%, Y 37%"}, {"frequency_cm-1": 113, "symmetry": "A", "area_percent_of_strongest": 2, "kinetic_energy_and_motion": "Y 51%, Lu 42%"}, {"frequency_cm-1": 114, "symmetry": "A", "area_percent_of_strongest": "<1", "kinetic_energy_and_motion": "Lu 59%, Y 36%"}, {"frequency_cm-1": 117, "symmetry": "A", "area_percent_of_strongest": 1, "kinetic_energy_and_motion": "Y 54%, Lu 39%"}, {"frequency_cm-1": 117, "symmetry": "A", "area_percent_of_strongest": 2, "kinetic_energy_and_motion": "Y 50%, Lu 44%"}, {"frequency_cm-1": 126, "symmetry": "A", "area_percent_of_strongest": "<1", "kinetic_energy_and_motion": "Y 68%, Lu 24%"}, {"frequency_cm-1": 133, "symmetry": "A", "area_percent_of_strongest": 4, "kinetic_energy_and_motion": "Lu 56%, Y 39%"}, {"frequency_cm-1": 135, "symmetry": "A", "area_percent_of_strongest": 3, "kinetic_energy_and_motion": "Lu 58%, Y 38%"}, {"frequency_cm-1": 142, "symmetry": "A", "area_percent_of_strongest": "<1", "kinetic_energy_and_motion": "Lu 66%, Y 30%"}, {"frequency_cm-1": 143, "symmetry": "A", "area_percent_of_strongest": "<1", "kinetic_energy_and_motion": "Lu 59%, Y 37%"}, {"frequency_cm-1": 147, "symmetry": "A", "area_percent_of_strongest": "<1", "kinetic_energy_and_motion": "Y 51%, Lu 45%"}, {"frequency_cm-1": 148, "symmetry": "A", "area_percent_of_strongest": "<1", "kinetic_energy_and_motion": "Y 68%, Lu 28%"}, {"frequency_cm-1": 151, "symmetry": "A", "area_percent_of_strongest": "<1", "kinetic_energy_and_motion": "Y 67%, Lu 27%"}, {"frequency_cm-1": 152, "symmetry": "A", "area_percent_of_strongest": 1, "kinetic_energy_and_motion": "Y 71%, Lu 23%"}, {"frequency_cm-1": 154, "symmetry": "A", "area_percent_of_strongest": 1, "kinetic_energy_and_motion": "Y 72%, Lu 22%"}, {"frequency_cm-1": 160, "symmetry": "A", "area_percent_of_strongest": "<1", "kinetic_energy_and_motion": "Y 75%, Lu 19%"}, {"frequency_cm-1": 165, "symmetry": "A", "area_percent_of_strongest": "<1", "kinetic_energy_and_motion": "Y 84%"}, {"frequency_cm-1": 168, "symmetry": "A", "area_percent_of_strongest": "<1", "kinetic_energy_and_motion": "Y 67%, Lu 25%"}, {"frequency_cm-1": 170, "symmetry": "A", "area_percent_of_strongest": "<1", "kinetic_energy_and_motion": "Y 75%, Lu 17%"}, {"frequency_cm-1": 175, "symmetry": "A", "area_percent_of_strongest": "<1", "kinetic_energy_and_motion": "Y 78%, Lu 15%"}, {"frequency_cm-1": 178, "symmetry": "A", "area_percent_of_strongest": "<1", "kinetic_energy_and_motion": "Y 85%"}, {"frequency_cm-1": 184, "symmetry": "A", "area_percent_of_strongest": "<1", "kinetic_energy_and_motion": "Y 84%"}, {"frequency_cm-1": 185, "symmetry": "A", "area_percent_of_strongest": "<1", "kinetic_energy_and_motion": "Y 84%"}, {"frequency_cm-1": 188, "symmetry": "A", "area_percent_of_strongest": "<1", "kinetic_energy_and_motion": "Y 88%"}, {"frequency_cm-1": 202, "symmetry": "A", "area_percent_of_strongest": "<1", "kinetic_energy_and_motion": "Y 65%, Lu 27%"}, {"frequency_cm-1": 203, "symmetry": "A", "area_percent_of_strongest": "<1", "kinetic_energy_and_motion": "Y 65%, Lu 27%"}, {"frequency_cm-1": 212, "symmetry": "A", "area_percent_of_strongest": "<1", "kinetic_energy_and_motion": "Y 71%, Lu 20%"}, {"frequency_cm-1": 214, "symmetry": "A", "area_percent_of_strongest": "<1", "kinetic_energy_and_motion": "Y 69%, Lu 21%"}, {"frequency_cm-1": 219, "symmetry": "A", "area_percent_of_strongest": "<1", "kinetic_energy_and_motion": "Y 80%"}, {"frequency_cm-1": 226, "symmetry": "A", "area_percent_of_strongest": "<1", "kinetic_energy_and_motion": "Y 79%"}, {"frequency_cm-1": 228, "symmetry": "A", "area_percent_of_strongest": "<1", "kinetic_energy_and_motion": "Y 80%"}, {"frequency_cm-1": 231, "symmetry": "A", "area_percent_of_strongest": "<1", "kinetic_energy_and_motion": "Y 83%"}, {"frequency_cm-1": 233, "symmetry": "A", "area_percent_of_strongest": "<1", "kinetic_energy_and_motion": "Y 80%, O 18%"}, {"frequency_cm-1": 235, "symmetry": "A", "area_percent_of_strongest": "<1", "kinetic_energy_and_motion": "Y 84%"}, {"frequency_cm-1": 238, "symmetry": "A", "area_percent_of_strongest": "<1", "kinetic_energy_and_motion": "Y 85%"}, {"frequency_cm-1": 240, "symmetry": "A", "area_percent_of_strongest": "<1", "kinetic_energy_and_motion": "Y 85%"}, {"frequency_cm-1": 273, "symmetry": "A", "area_percent_of_strongest": "<1", "kinetic_energy_and_motion": "Y 54%, O 34%"}, {"frequency_cm-1": 280, "symmetry": "A", "area_percent_of_strongest": "<1", "kinetic_energy_and_motion": "Y 79%"}, {"frequency_cm-1": 281, "symmetry": "A", "area_percent_of_strongest": "<1", "kinetic_energy_and_motion": "Y 71%, O 22%"}, {"frequency_cm-1": 285, "symmetry": "A", "area_percent_of_strongest": "<1", "kinetic_energy_and_motion": "O 83%"}, {"frequency_cm-1": 290, "symmetry": "A", "area_percent_of_strongest": "<1", "kinetic_energy_and_motion": "O 52%, Y 45%"}, {"frequency_cm-1": 295, "symmetry": "A", "area_percent_of_strongest": "<1", "kinetic_energy_and_motion": "O 68%, Y 31%; stretches Y–O"}, {"frequency_cm-1": 308, "symmetry": "A", "area_percent_of_strongest": "<1", "kinetic_energy_and_motion": "O 91%"}, {"frequency_cm-1": 311, "symmetry": "A", "area_percent_of_strongest": 1, "kinetic_energy_and_motion": "O 94%"}, {"frequency_cm-1": 312, "symmetry": "A", "area_percent_of_strongest": "<1", "kinetic_energy_and_motion": "O 93%; stretches Y–O"}, {"frequency_cm-1": 315, "symmetry": "A", "area_percent_of_strongest": "<1", "kinetic_energy_and_motion": "O 92%; stretches Y–O"}, {"frequency_cm-1": 315, "symmetry": "A", "area_percent_of_strongest": "<1", "kinetic_energy_and_motion": "O 92%; stretches Y–O"}, {"frequency_cm-1": 317, "symmetry": "A", "area_percent_of_strongest": 1, "kinetic_energy_and_motion": "O 88%; stretches Y–O"}, {"frequency_cm-1": 319, "symmetry": "A", "area_percent_of_strongest": 1, "kinetic_energy_and_motion": "O 87%; stretches Y–O"}, {"frequency_cm-1": 320, "symmetry": "A", "area_percent_of_strongest": 1, "kinetic_energy_and_motion": "O 88%; stretches Y–O"}, {"frequency_cm-1": 322, "symmetry": "A", "area_percent_of_strongest": "<1", "kinetic_energy_and_motion": "O 91%; stretches Y–O"}, {"frequency_cm-1": 325, "symmetry": "A", "area_percent_of_strongest": 2, "kinetic_energy_and_motion": "O 93%; stretches Y–O"}, {"frequency_cm-1": 326, "symmetry": "A", "area_percent_of_strongest": 6, "kinetic_energy_and_motion": "O 94%; stretches Y–O"}, {"frequency_cm-1": 326, "symmetry": "A", "area_percent_of_strongest": 3, "kinetic_energy_and_motion": "O 94%; stretches Y–O"}, {"frequency_cm-1": 331, "symmetry": "A", "area_percent_of_strongest": 1, "kinetic_energy_and_motion": "O 91%; stretches Y–O"}, {"frequency_cm-1": 332, "symmetry": "A", "area_percent_of_strongest": 5, "kinetic_energy_and_motion": "O 96%; stretches Y–O"}, {"frequency_cm-1": 333, "symmetry": "A", "area_percent_of_strongest": 1, "kinetic_energy_and_motion": "O 91%; stretches Y–O"}, {"frequency_cm-1": 349, "symmetry": "A", "area_percent_of_strongest": "<1", "kinetic_energy_and_motion": "O 96%; stretches Y–O"}, {"frequency_cm-1": 350, "symmetry": "A", "area_percent_of_strongest": "<1", "kinetic_energy_and_motion": "O 96%; stretches Y–O"}, {"frequency_cm-1": 350, "symmetry": "A", "area_percent_of_strongest": "<1", "kinetic_energy_and_motion": "O 97%; stretches Y–O and Lu–O"}, {"frequency_cm-1": 352, "symmetry": "A", "area_percent_of_strongest": 1, "kinetic_energy_and_motion": "O 97%; stretches Y–O"}, {"frequency_cm-1": 352, "symmetry": "A", "area_percent_of_strongest": 1, "kinetic_energy_and_motion": "O 97%; stretches Y–O"}, {"frequency_cm-1": 354, "symmetry": "A", "area_percent_of_strongest": "<1", "kinetic_energy_and_motion": "O 96%; stretches Y–O"}, {"frequency_cm-1": 356, "symmetry": "A", "area_percent_of_strongest": "<1", "kinetic_energy_and_motion": "O 96%"}, {"frequency_cm-1": 360, "symmetry": "A", "area_percent_of_strongest": "<1", "kinetic_energy_and_motion": "O 96%; stretches Y–O"}, {"frequency_cm-1": 362, "symmetry": "A", "area_percent_of_strongest": "<1", "kinetic_energy_and_motion": "O 94%"}, {"frequency_cm-1": 365, "symmetry": "A", "area_percent_of_strongest": "<1", "kinetic_energy_and_motion": "O 90%; stretches Y–O"}, {"frequency_cm-1": 367, "symmetry": "A", "area_percent_of_strongest": 1, "kinetic_energy_and_motion": "O 90%; stretches Y–O"}, {"frequency_cm-1": 370, "symmetry": "A", "area_percent_of_strongest": 1, "kinetic_energy_and_motion": "O 89%; stretches Y–O"}, {"frequency_cm-1": 376, "symmetry": "A", "area_percent_of_strongest": 100, "kinetic_energy_and_motion": "O 94%; stretches Y–O"}, {"frequency_cm-1": 381, "symmetry": "A", "area_percent_of_strongest": 46, "kinetic_energy_and_motion": "O 95%; stretches Y–O"}, {"frequency_cm-1": 383, "symmetry": "A", "area_percent_of_strongest": 62, "kinetic_energy_and_motion": "O 95%; stretches Y–O"}, {"frequency_cm-1": 385, "symmetry": "A", "area_percent_of_strongest": 83, "kinetic_energy_and_motion": "O 93%; stretches Y–O"}, {"frequency_cm-1": 387, "symmetry": "A", "area_percent_of_strongest": 28, "kinetic_energy_and_motion": "O 94%; stretches Y–O"}, {"frequency_cm-1": 394, "symmetry": "A", "area_percent_of_strongest": "<1", "kinetic_energy_and_motion": "O 92%; stretches Y–O"}, {"frequency_cm-1": 400, "symmetry": "A", "area_percent_of_strongest": "<1", "kinetic_energy_and_motion": "O 93%; stretches Y–O"}, {"frequency_cm-1": 400, "symmetry": "A", "area_percent_of_strongest": "<1", "kinetic_energy_and_motion": "O 95%; stretches Y–O"}, {"frequency_cm-1": 402, "symmetry": "A", "area_percent_of_strongest": 2, "kinetic_energy_and_motion": "O 96%; stretches Y–O"}, {"frequency_cm-1": 403, "symmetry": "A", "area_percent_of_strongest": 1, "kinetic_energy_and_motion": "O 95%; stretches Y–O"}, {"frequency_cm-1": 412, "symmetry": "A", "area_percent_of_strongest": "<1", "kinetic_energy_and_motion": "O 98%"}, {"frequency_cm-1": 414, "symmetry": "A", "area_percent_of_strongest": "<1", "kinetic_energy_and_motion": "O 98%; stretches Y–O"}, {"frequency_cm-1": 416, "symmetry": "A", "area_percent_of_strongest": "<1", "kinetic_energy_and_motion": "O 99%"}, {"frequency_cm-1": 429, "symmetry": "A", "area_percent_of_strongest": 3, "kinetic_energy_and_motion": "O 97%; stretches Y–O and Lu–O"}, {"frequency_cm-1": 437, "symmetry": "A", "area_percent_of_strongest": "<1", "kinetic_energy_and_motion": "O 97%; stretches Y–O"}, {"frequency_cm-1": 439, "symmetry": "A", "area_percent_of_strongest": "<1", "kinetic_energy_and_motion": "O 96%; stretches Y–O and Lu–O"}, {"frequency_cm-1": 440, "symmetry": "A", "area_percent_of_strongest": "<1", "kinetic_energy_and_motion": "O 96%; stretches Y–O"}, {"frequency_cm-1": 445, "symmetry": "A", "area_percent_of_strongest": "<1", "kinetic_energy_and_motion": "O 95%; stretches Y–O"}, {"frequency_cm-1": 460, "symmetry": "A", "area_percent_of_strongest": "<1", "kinetic_energy_and_motion": "O 98%; stretches Y–O"}, {"frequency_cm-1": 461, "symmetry": "A", "area_percent_of_strongest": "<1", "kinetic_energy_and_motion": "O 98%; stretches Y–O and Lu–O"}, {"frequency_cm-1": 465, "symmetry": "A", "area_percent_of_strongest": "<1", "kinetic_energy_and_motion": "O 98%; stretches Y–O"}, {"frequency_cm-1": 470, "symmetry": "A", "area_percent_of_strongest": 10, "kinetic_energy_and_motion": "O 99%; stretches Y–O and Lu–O"}, {"frequency_cm-1": 473, "symmetry": "A", "area_percent_of_strongest": 11, "kinetic_energy_and_motion": "O 99%; stretches Y–O and Lu–O"}, {"frequency_cm-1": 473, "symmetry": "A", "area_percent_of_strongest": 11, "kinetic_energy_and_motion": "O 99%; stretches Y–O"}, {"frequency_cm-1": 488, "symmetry": "A", "area_percent_of_strongest": "<1", "kinetic_energy_and_motion": "O 99%; stretches Y–O"}, {"frequency_cm-1": 491, "symmetry": "A", "area_percent_of_strongest": "<1", "kinetic_energy_and_motion": "O 99%; stretches Y–O and Lu–O"}, {"frequency_cm-1": 493, "symmetry": "A", "area_percent_of_strongest": "<1", "kinetic_energy_and_motion": "O 99%; stretches Y–O"}, {"frequency_cm-1": 516, "symmetry": "A", "area_percent_of_strongest": "<1", "kinetic_energy_and_motion": "O 96%; stretches Y–O"}, {"frequency_cm-1": 530, "symmetry": "A", "area_percent_of_strongest": "<1", "kinetic_energy_and_motion": "O 96%; stretches Y–O"}, {"frequency_cm-1": 533, "symmetry": "A", "area_percent_of_strongest": "<1", "kinetic_energy_and_motion": "O 96%; stretches Y–O"}, {"frequency_cm-1": 537, "symmetry": "A", "area_percent_of_strongest": "<1", "kinetic_energy_and_motion": "O 96%; stretches Y–O"}, {"frequency_cm-1": 560, "symmetry": "A", "area_percent_of_strongest": "<1", "kinetic_energy_and_motion": "O 95%; stretches Y–O"}, {"frequency_cm-1": 563, "symmetry": "A", "area_percent_of_strongest": "<1", "kinetic_energy_and_motion": "O 95%; stretches Y–O and Lu–O"}, {"frequency_cm-1": 564, "symmetry": "A", "area_percent_of_strongest": "<1", "kinetic_energy_and_motion": "O 94%; stretches Y–O"}, {"frequency_cm-1": 569, "symmetry": "A", "area_percent_of_strongest": 3, "kinetic_energy_and_motion": "O 100%; stretches Y–O"}, {"frequency_cm-1": 576, "symmetry": "A", "area_percent_of_strongest": 3, "kinetic_energy_and_motion": "O 100%; stretches Lu–O and Y–O"}, {"frequency_cm-1": 579, "symmetry": "A", "area_percent_of_strongest": 3, "kinetic_energy_and_motion": "O 100%; stretches Y–O"}, {"frequency_cm-1": 591, "symmetry": "A", "area_percent_of_strongest": "<1", "kinetic_energy_and_motion": "O 96%; stretches Lu–O and Y–O"}, {"frequency_cm-1": 592, "symmetry": "A", "area_percent_of_strongest": 2, "kinetic_energy_and_motion": "O 96%; stretches Y–O"}, {"frequency_cm-1": 596, "symmetry": "A", "area_percent_of_strongest": 8, "kinetic_energy_and_motion": "O 97%; stretches Y–O"}, {"frequency_cm-1": 597, "symmetry": "A", "area_percent_of_strongest": 8, "kinetic_energy_and_motion": "O 97%; stretches Y–O"}, {"frequency_cm-1": 601, "symmetry": "A", "area_percent_of_strongest": 8, "kinetic_energy_and_motion": "O 96%; stretches Y–O"}], "optical_modes_by_where_symmetry_allows_them": {"Raman and infrared": "117A"}, "mean_electronic_permittivity": 3.79}, "ground_state": {"method": "r²SCAN", "program": "dft", "energy_above_hull_meV_per_atom": 2, "magnetic_order": "none"}, "notes_on_the_results": {"notes": ["The line at 385 cm⁻¹ is 83% as strong as the strongest, so a small error could make them change places.", "In the vibration at 376 cm⁻¹, with the largest move of an atom taken as 0.1 Å, the first-order changes of length include −0.05 to +0.08 Å for Lu–O (2.20 to 2.32 Å long, and changing most at 2.24) and −0.08 to +0.09 Å for Y–O (2.23 to 2.35 Å long, and changing most at 2.27).", "Polar modes are given at their transverse frequencies, with only the Raman area that is scattered within about 15 cm⁻¹ of those. Their longitudinal and oblique waves scatter at other frequencies, up to 623 cm⁻¹, and are left out of the lines, the total and the shares."]}, "run_times": {"this_property": ["r²SCAN DFPT Γ-point phonons, permittivity and Born charges with their ground state (40 atoms, 3×3×3 k-mesh, further k-points of its own for the field's response): 12 min on 16 vCPUs (Intel Xeon).", "r²SCAN DFPT Raman tensors and χ⁽²⁾ with their ground state (40 atoms, 2×2×2 k-mesh, further k-points of its own for the field's response): 2.7 min on 16 vCPUs (AMD EPYC).", "Together these used 4.0 vCPU-hours."]}}